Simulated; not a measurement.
{"material": "P-31m Ta₂N(10-10) on P4₂/nmc HfO₂(001)", "family": "metals on semiconductors and insulators", "design": {"substrate": "HfO2 P4_2/nmc", "film": "Ta2N", "fit": 1}, "method": "One abrupt interface between two stoichiometric slabs in vacuum, at 0 K, with the film strained to the substrate. Indices are on the axes of each space group's standard setting. Each crystal was relaxed beforehand in r²SCAN+rVV10 in VASP. The learned potential PET-MAD ranked its faces and endings, and with D3 chose the arrangement, and but for magnetic metals and some other magnets set the film's thinning and inner displacements and each slab's far face, which DFT holds as they are. r²SCAN+rVV10 in our DFT code (PAW, 480 eV, dipole correction) relaxed up to 6 Å on each side of the interface, and the same atoms of each slab alone, for up to three pairs of endings. The values are those of the pair with the highest work of separation less the cost of its two cuts, which is the potential's less what the bare slabs gain in DFT. Band edges are those of the unstrained bulk crystals in HSE06, plus any spin–orbit shift from r²SCAN in VASP, lined up by the atoms' potentials in each slab's middle, and followed to the interface along any field there.", "check_against_measurements": {"summary": "The barriers were compared with published measurements on 249 pairs, whatever face was measured and with a pair's two barriers related by its measured gap, and were 0.45 eV off for electrons and 0.53 for holes (root mean square), with the largest misses on wide gaps. Their differences between two substrates under one metal beat predicting none, though for electrons only narrowly without the gaps of over 5 eV, but those between two metals on one substrate didn't: they were 0.44 eV off against 0.38, though 70% of those measured at 0.2 eV or more had the right sign. The works were compared with those of 62 pairs, mostly from liquid drops on ceramics or glass and then raised by 28% (the median by which the solid metals' calculated surface energies exceed their liquids' measured surface tensions), and were 0.76 J/m² too high on average, most of all on nitrides, SiC and diamond, and their differences were worse than predicting none (1.04 against 0.54 J/m²). The dipole is unchecked. Where two metals' barriers were calculated to differ by 0.65 eV or more, the measured difference was typically a third of that, so a ranking of metals is the calculation's, and may not hold in real contacts. The 25 electron barriers that were calculated at 0.6 eV or less, with 1.5 eV or more for holes, were 0.5 eV too low on average. About a fifth of the library was added after this comparison: most of its magnets, ordered alloys and semimetals, every crystal of over 24 atoms, and those with Pr, Nd or a noble gas. Eleven electron barriers with those metals, seven of them Cr's, were then 0.77 eV off, or 0.43 without Cr on BN, which was 2.2 eV too low. Three more were stopped unfinished.", "properties": {"electron barrier": {"bar": "missed, with an error in a change of substrate of 0.63 eV, against a bar of 0.40 and 1.31 for predicting no change", "least_change_taken_as_resolved": "0.65 eV"}, "hole barrier": {"bar": "missed, with an error in a change of substrate of 0.80 eV, against a bar of 0.40 and 1.71 for predicting no change", "least_change_taken_as_resolved": "0.8 eV"}}, "failed": {"a barrier's change between two metals on one substrate": "an error of 0.44 eV, against a bar of 0.40 and 0.38 for predicting no change", "work of separation": "an error in a change of 1.04 J/m², against a bar of 0.45 and 0.54 for predicting no change"}}, "known_limit": "Against measurements of liquid metals on crystals with a gap, this method's works of separation did worse than predicting no change. They are those of ideal, clean faces, and can be many times the measured ones, above all on diamond, SiC and nitrides.", "warnings": ["Nothing tests how far the two crystals would react in time, or whether this interface could be grown. Other faces, endings or oxygen contents can give very different values."], "substrate": {"formula": "HfO2", "space_group": "P4_2/nmc", "lattice_lengths_A": [3.564, 3.564, 5.152], "face": "(001)", "cells_in_the_ending": 1, "outer_planes_before_relaxing": "O, Hf at 1.0 Å, O at 2.1 Å, O at 2.6 Å", "on_the_relaxed_bare_face": "each element's outermost atom lies at a depth of 0.0 Å for O and 0.9 Å for Hf", "hse06_gap_eV": 6.3, "r2scan_rvv10_gap_without_spin_orbit_coupling_eV": 5.16, "spin_orbit_coupling_included": true, "bare_ionisation_energy_eV": 9.07, "bare_electron_affinity_eV": 2.77}, "film": {"formula": "Ta2N", "space_group": "P-31m", "lattice_lengths_A": [5.279, 5.279, 4.923], "face": "(10-10)", "cells_in_the_ending": 1, "outer_planes_before_relaxing": "Ta₂N, Ta₂N at 1.5 Å", "on_the_relaxed_bare_face": "each element's outermost atom lies at a depth of 0.0 Å for N and 0.2 Å for Ta", "note": "The lattice lengths are the unstrained crystal's, and the bare levels the strained film's.", "bare_work_function_eV": 4.22}, "fit": "1 cell of Ta₂N(10-10) on 2 of HfO₂(001), with [1-210] along [110], in 25.4 Å² and 69 atoms; the film is strained by +2.4% and −4.5% in the plane and +0.9% along its normal", "values": {"electron_barrier_eV": 2.03, "hole_barrier_eV": 4.28, "work_of_separation_J_per_m2": 3.26, "shortest_distance_across_A": 2.1, "interface_dipole_eV": -0.58}, "standard_errors": {}, "definitions": {"electron_barrier_eV": "The substrate's conduction edge less the Fermi level.", "hole_barrier_eV": "The Fermi level less the substrate's valence edge.", "work_of_separation_J_per_m2": "The energy to part the interface into two relaxed slabs, with the film still strained.", "shortest_distance_across_A": "The shortest distance between an atom of the substrate and one of the film.", "interface_dipole_eV": "How far joining raises the film's levels against the substrate's, from where a common vacuum level puts them."}, "search": ["the learned potential PET-MAD, with D3's dispersion, relaxed 32 placings, and has a work of separation of 3.29 J/m² for this one", "HfO₂ ends, before relaxing and in one cell of its face, in O, Hf at 1.0 Å, O at 2.1 Å, O at 2.6 Å", "Ta₂N ends, before relaxing and in one cell of its face, in Ta₂N, Ta₂N at 1.5 Å"], "other_endings": [], "bonding": "shortest distance across 2.10 Å (Ta–O, the film's atom first); contacts within 1.17 times their covalent radii and 0.7 Å of both atoms' shortest: Ta–O 11.8 per nm² at 2.10–2.17 Å, N–Hf 3.9 per nm² at 2.36 Å", "structure": {"cell_A": [[3.564, 3.564, 0.0], [-3.564, 3.564, 0.0], [0.0, 0.0, 44.8]], "symbols": "O Hf O O Hf O O Hf O O Hf O O Hf O O Hf O O Hf O O Hf O O Hf O O Hf O O Hf O O Hf O O Hf O O Hf O Ta Ta N Ta Ta N Ta Ta N Ta Ta N Ta Ta N Ta Ta N Ta Ta N Ta Ta N Ta Ta N", "substrate_atoms": 42, "positions_from_the_learned_potential_A": [[-1.81, 3.57, 6.68], [1.76, 1.79, 7.62], [-0.02, 1.79, 8.56], [-1.8, 3.57, 9.29], [3.54, 3.56, 10.26], [-0.0, 1.78, 11.26], [-1.78, 3.56, 11.86], [1.78, 1.78, 12.87], [0.0, 1.78, 13.91], [-1.78, 3.56, 14.41], [0.0, 0.0, 15.45], [0.0, 1.78, 16.48], [-1.78, 3.56, 16.98], [1.78, 1.78, 18.02], [-0.01, 1.78, 19.13], [-1.68, 3.73, 19.63], [-3.52, 3.56, 20.5], [-0.45, 1.62, 21.71], [-1.93, 3.68, 22.31], [1.35, 1.65, 23.62], [-0.54, 1.14, 24.35], [1.76, 3.57, 6.68], [1.76, 5.35, 7.62], [-0.02, 5.36, 8.56], [1.76, 3.57, 9.29], [-0.02, 3.56, 10.26], [-0.0, 5.35, 11.26], [1.78, 3.56, 11.86], [-1.78, 1.78, 12.87], [-0.0, 5.35, 13.91], [1.78, 3.56, 14.41], [0.0, 3.56, 15.45], [-0.0, 5.35, 16.48], [1.78, 3.56, 16.98], [-1.78, 1.78, 18.02], [0.01, 5.66, 18.95], [1.68, 3.63, 19.72], [-0.03, 3.42, 20.77], [0.05, 5.35, 21.5], [1.23, 3.34, 22.57], [1.44, 5.33, 23.08], [-0.3, 5.41, 24.11], [-0.32, 6.76, 37.97], [-0.62, 2.42, 37.96], [1.32, 2.81, 38.12], [1.03, 4.31, 36.55], [-1.97, 4.88, 36.55], [-2.25, 2.81, 36.62], [-0.8, 2.53, 35.02], [-0.14, 6.66, 35.03], [1.31, 2.81, 35.0], [-1.93, 4.87, 33.48], [0.99, 4.31, 33.48], [-0.47, 1.03, 33.5], [-0.75, 2.51, 31.95], [-0.18, 6.68, 31.95], [-0.47, 4.59, 31.95], [1.0, 4.32, 30.42], [-1.93, 4.86, 30.41], [-0.47, 1.02, 30.38], [-0.14, 6.62, 28.87], [-0.78, 2.56, 28.87], [1.32, 2.8, 28.9], [1.06, 4.27, 27.33], [-1.96, 4.91, 27.3], [-2.28, 2.82, 27.34], [-0.74, 2.5, 25.94], [-0.18, 6.65, 25.8], [1.27, 2.83, 25.7]], "relaxed_positions_A": [[-1.81, 3.57, 6.68], [1.76, 1.79, 7.62], [-0.02, 1.79, 8.56], [-1.8, 3.57, 9.29], [3.54, 3.56, 10.26], [-0.0, 1.78, 11.26], [-1.78, 3.56, 11.86], [1.78, 1.78, 12.87], [0.0, 1.78, 13.91], [-1.78, 3.56, 14.41], [0.0, 0.0, 15.45], [0.0, 1.78, 16.48], [-1.78, 3.56, 16.98], [1.78, 1.78, 18.02], [-0.01, 1.74, 19.09], [-1.68, 3.7, 19.6], [-3.51, 3.56, 20.5], [-0.47, 1.61, 21.68], [-1.94, 3.68, 22.27], [1.36, 1.64, 23.61], [-0.53, 1.09, 24.31], [1.76, 3.57, 6.68], [1.76, 5.35, 7.62], [-0.02, 5.36, 8.56], [1.76, 3.57, 9.29], [-0.02, 3.56, 10.26], [-0.0, 5.35, 11.26], [1.78, 3.56, 11.86], [-1.78, 1.78, 12.87], [0.0, 5.35, 13.91], [1.78, 3.56, 14.41], [0.0, 3.56, 15.45], [0.0, 5.35, 16.48], [1.78, 3.56, 16.98], [-1.78, 1.78, 18.02], [0.01, 5.65, 18.93], [1.67, 3.6, 19.7], [-0.04, 3.43, 20.79], [0.04, 5.36, 21.48], [1.2, 3.34, 22.57], [1.45, 5.35, 23.09], [-0.3, 5.4, 24.08], [-0.32, 6.75, 37.96], [-0.62, 2.41, 37.95], [1.31, 2.8, 38.11], [1.02, 4.29, 36.54], [-1.97, 4.87, 36.54], [-2.25, 2.8, 36.61], [-0.8, 2.52, 35.01], [-0.14, 6.65, 35.02], [1.31, 2.8, 34.99], [-1.93, 4.86, 33.47], [0.99, 4.3, 33.47], [-0.47, 1.02, 33.49], [-0.76, 2.5, 31.94], [-0.19, 6.66, 31.94], [-0.47, 4.58, 31.94], [0.99, 4.32, 30.38], [-1.94, 4.84, 30.39], [-0.47, 1.01, 30.36], [-0.15, 6.63, 28.84], [-0.79, 2.54, 28.85], [1.32, 2.78, 28.89], [1.05, 4.26, 27.3], [-1.97, 4.9, 27.28], [-2.29, 2.82, 27.3], [-0.75, 2.51, 25.91], [-0.2, 6.65, 25.76], [1.26, 2.81, 25.66]], "largest_force_eV_per_A": 0.053}, "run_times": ["structure search with the learned potential PET-MAD and D3 (69 atoms): 199 s on 16 vCPUs (AMD EPYC).", "r²SCAN+rVV10 potentials and edges of a bulk crystal in our DFT code (6 atoms): 4 s on 16 vCPUs (AMD EPYC).", "HSE06 band edges of a bulk crystal in our DFT code (6 atoms): 7 s on 16 vCPUs (AMD EPYC).", "r²SCAN+rVV10 relaxation of a slab in our DFT code, 3 runs (27 to 69 atoms): 57 to 260 s each on 16 vCPUs (AMD EPYC, Intel Xeon).", "r²SCAN+rVV10 single point of a slab in our DFT code, 3 runs (27 to 69 atoms): 37 to 89 s each on 16 vCPUs (AMD EPYC, Intel Xeon)."]}